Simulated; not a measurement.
{"formula": "Ca5GeSb2", "space_group": "Pnma", "property": "orbital make-up of the electronic states", "method": {"name": "r²SCAN+rVV10, with Löwdin's projections of the states", "program": "our DFT code", "known_error": "In our tests on 61 crystals, our DFT code and VASP agreed within 0.05 eV on a centre and 1 point on a share nine times in ten, but another choice of orbitals often changes a share by 10 to 60% of itself, and typically moves a centre by 0.1 eV, or by 0.3 for an early metal's d and 0.7 for a metal's p."}, "notes": ["Our DFT code projects the states on free atoms' orbitals, made orthogonal by Löwdin's method, and our own script averages over energy, so counts and shares are approximate.", "A shell's centre is the mean energy of the middle 80% of its filled states, over all its element's atoms, and its marks are the means around their 10% and 90% points. Its count includes its share of the bonds, so a formally empty shell has one too.", "Energies are from the valence-band top, and states are counted down to −17 eV. A shell may have gaps between its marks, so its centre is a mean and needn't be a level. Weight in a distant band can pull a mark far out, and the centre too.", "The shares of the highest filled and the lowest empty state are means over any states that are degenerate with them. Those within 0.3 eV can differ, since a flatter band nearby can outweigh that state.", "The rest of the states lies in shells that aren't named, such as most elements' outer s, or in no orbital, as between the atoms. Most metals' empty p shells aren't projected on, so their neighbours' counts and shares take in part of that weight.", "The empty d shell of Ca is projected on for the shares, and not for the counts.", "The d shell of Ca is wide enough to take in part of the neighbours' states, so its weight in the filled states can be too high.", "These states are calculated without spin–orbit coupling, which would split Sb 5p.", "The remaining notes are on the crystal's structure and ground state.", "Without spin–orbit coupling, a narrow gap in r²SCAN+rVV10 of a compound of Sb, Te, Hg or Tl can be too wide as well as too narrow."], "values": {"filled_shells": {"Ge 4s": {"electrons_per_atom": 1.7, "centre_eV": -7.31, "lower_mark_eV": -7.4, "upper_mark_eV": -6.4}, "Ge 4p": {"electrons_per_atom": 4.5, "centre_eV": -0.84, "lower_mark_eV": -2.1, "upper_mark_eV": -0.3}, "Sb 5s": {"electrons_per_atom": 1.8, "centre_eV": -8.62, "lower_mark_eV": -9.0, "upper_mark_eV": -7.4}, "Sb 5p": {"electrons_per_atom": 4.9, "centre_eV": -1.73, "lower_mark_eV": -2.9, "upper_mark_eV": -0.7}}, "shares_within_0.3_eV_of_the_valence_band_top_percent": {"Ge 4p": 47, "Ca 3d": 31, "Sb 5p": 19, "the rest": 3}, "shares_within_0.3_eV_of_the_conduction_band_bottom_percent": {"Ca 3d": 55, "Sb 5p": 5, "Ge 4p": 3, "Ge 4s": 1, "the rest": 35}, "shares_of_the_highest_filled_state_percent": {"Sb 5p": 33, "Ge 4p": 32, "Ca 3d": 32, "the rest": 3}, "shares_of_the_lowest_empty_state_percent": {"Ca 3d": 55, "Sb 5p": 8, "Ge 4s": 1, "Ge 4p": 1, "the rest": 35}}, "structure": {"cell": {"a": 12.827, "b": 9.362, "c": 7.983}, "sites": [["Ca", "4c", 0.0002, 0.25, 0.052], ["Ca", "4c", 0.1932, 0.25, 0.6569], ["Ca", "4c", 0.2843, 0.25, 0.1801], ["Ca", "8d", 0.0831, 0.5252, 0.3325], ["Ge", "4c", 0.0058, 0.25, 0.4474], ["Sb", "8d", 0.1695, 0.0048, 0.9547]], "relaxed_in": "r²SCAN+rVV10", "starting_structure": "a guess, made by putting other elements into another crystal's structure, and relaxing or resizing it with learned potentials"}, "ground_state": {"method": "r²SCAN+rVV10", "program": "our DFT code", "energy_above_hull_meV_per_atom": 0, "magnetic_order": "none"}, "run_times": {"this_property": ["Our DFT code, r²SCAN+rVV10 single point with density of states, 2 runs (32 atoms, 36 k-points, 210-point k-mesh for the density of states): 4.3 to 5.0 min each on 16 vCPUs (AMD EPYC).", "Of these, the runs added for the analysis of the shells (methods run: r²SCAN+rVV10) used 69 vCPU-minutes.", "Of these, the runs added for the analysis of the band edges (methods run: r²SCAN+rVV10) used 81 vCPU-minutes.", "A calculation may also rest on runs that weren't added for it."]}}